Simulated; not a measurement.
{"material": "Al2Ca", "structure_type": "C15", "space_group": "Fd-3m (227)", "method": "Plane-wave PAW DFT, on a perfect, fully ordered crystal. r²SCAN, PBEsol and RPBE each relaxed it at 0 K within its space group, and searched its primitive cell for a lower electronic or magnetic state. Each keeps its own lattice. The main method is r²SCAN, whose lattice and moments any further method takes, with no such search. Spin–orbit coupling is left out unless it's named. The values are thermal means at 295 K over the interpolated bands' Fermi surface, of both spins. ρλ is the resistivity times the mean free path if every state has the same path, and at equal specularity and reflection a lower one usually means that walls and grain boundaries cost less. Its mean is that of the mean conductivity. The ballistic conductance is per area of the named plane. Sheets are counted in the double-zone scheme where the space group sticks bands together. A separate HSE06 run did search for a lower state, and the doubts give its result. These values have no lab check of their own.", "conventional_cell_by_method": {"r²SCAN": {"a_A": 7.9829}, "PBEsol": {"a_A": 7.9408}, "RPBE": {"a_A": 8.092}}, "primitive_cell_in_r²SCAN": {"vectors_A": [[0.0, 3.9915, 3.9915], [3.9915, 0.0, 3.9915], [3.9915, 3.9915, 0.0]], "fractional_sites": [["Ca", 0.5, 0.5, 0.5], ["Ca", 0.75, 0.75, 0.75], ["Al", 0.125, 0.125, 0.125], ["Al", 0.625, 0.125, 0.125], ["Al", 0.125, 0.625, 0.125], ["Al", 0.125, 0.125, 0.625]]}, "by_method": {"r²SCAN": {"rho_lambda_1e-16_ohm_m2": 11.7, "ballistic_conductance_1e15_S_m2": {"(001)": 0.65, "(110)": 0.642, "(111)": 0.599, "mean over all planes": 0.641}, "area_of_both_spins_per_A2": 26.1, "mean_speed_1e5_m_s": 8.65, "states_per_eV_and_atom": 0.409}, "PBEsol": {"rho_lambda_1e-16_ohm_m2": 11.4, "ballistic_conductance_1e15_S_m2": {"(001)": 0.667, "(110)": 0.663, "(111)": 0.617, "mean over all planes": 0.66}, "area_of_both_spins_per_A2": 26.9, "mean_speed_1e5_m_s": 8.01, "states_per_eV_and_atom": 0.449}, "RPBE": {"rho_lambda_1e-16_ohm_m2": 11.6, "ballistic_conductance_1e15_S_m2": {"(001)": 0.652, "(110)": 0.651, "(111)": 0.603, "mean over all planes": 0.647}, "area_of_both_spins_per_A2": 26.4, "mean_speed_1e5_m_s": 8.24, "states_per_eV_and_atom": 0.452}, "r²SCAN with spin–orbit coupling": {"rho_lambda_1e-16_ohm_m2": 11.7, "ballistic_conductance_1e15_S_m2": {"(001)": 0.649, "(110)": 0.642, "(111)": 0.598, "mean over all planes": 0.64}, "area_of_both_spins_per_A2": 26.1, "mean_speed_1e5_m_s": 8.65, "states_per_eV_and_atom": 0.408}, "LAK": {"rho_lambda_1e-16_ohm_m2": 11.7, "ballistic_conductance_1e15_S_m2": {"(001)": 0.649, "(110)": 0.642, "(111)": 0.598, "mean over all planes": 0.641}, "area_of_both_spins_per_A2": 26.1, "mean_speed_1e5_m_s": 8.85, "states_per_eV_and_atom": 0.399}, "TASK": {"rho_lambda_1e-16_ohm_m2": 12.3, "ballistic_conductance_1e15_S_m2": {"(001)": 0.623, "(110)": 0.61, "(111)": 0.572, "mean over all planes": 0.611}, "area_of_both_spins_per_A2": 24.9, "mean_speed_1e5_m_s": 9.29, "states_per_eV_and_atom": 0.362}, "HSE06": {"rho_lambda_1e-16_ohm_m2": 11.4, "ballistic_conductance_1e15_S_m2": {"(001)": 0.662, "(110)": 0.658, "(111)": 0.611, "mean over all planes": 0.655}, "area_of_both_spins_per_A2": 26.7, "mean_speed_1e5_m_s": 9.8, "states_per_eV_and_atom": 0.367}}, "mean_rho_lambda": {"range_across_methods_as_percent_of_their_mean": 7.8, "over_copper's_in_the_same_functional": {"r²SCAN": 1.78, "PBEsol": 1.74, "RPBE": 1.67, "r²SCAN with spin–orbit coupling": 1.78, "LAK": 1.78, "TASK": 1.87, "HSE06": 1.74}}, "sheets_in_r²SCAN_at_0_K_with_at_least_1_percent_of_the_area": [{"copies": 1, "form": "closed, around electrons", "percent_of_the_area": 25.0, "mean_speed_1e5_m_s": 8.26}, {"copies": 1, "form": "closed, around electrons", "percent_of_the_area": 12.0, "mean_speed_1e5_m_s": 10.8}, {"copies": 3, "form": "closed, around holes", "percent_of_the_area": 30.0, "mean_speed_1e5_m_s": 8.46}, {"copies": 4, "form": "closed, around holes", "percent_of_the_area": 23.0, "mean_speed_1e5_m_s": 7.79}, {"copies": 3, "form": "closed, around holes", "percent_of_the_area": 11.0, "mean_speed_1e5_m_s": 9.36}], "percent_of_the_projected_states_within_0.1_eV_of_the_Fermi_level_in_r²SCAN": {"Ca s": 3, "Ca p": 2, "Ca d": 13, "Al s": 14, "Al p": 66, "Al d": 2}, "notes_on_the_results": {"doubts": ["In HSE06 the program warned of a possible lower state, with a gap or unpaired spins, though true metals can get that warning too. A search of the primitive cell found none."]}, "run_times": ["r²SCAN relaxation of the crystal, with a search for lower electronic states, in the DFT code (6 atoms): 35 s on 16 vCPUs (AMD EPYC).", "PBEsol relaxation of the crystal, with a search for lower electronic states, in the DFT code (6 atoms): 25 s on 32 vCPUs (AMD EPYC).", "RPBE relaxation of the crystal, with a search for lower electronic states, in the DFT code (6 atoms): 27 s on 32 vCPUs (AMD EPYC).", "r²SCAN Fermi surface, in the DFT code (6 atoms): 11 s on 16 vCPUs (AMD EPYC).", "PBEsol Fermi surface, in the DFT code (6 atoms): 9 s on 16 vCPUs (AMD EPYC).", "RPBE Fermi surface, in the DFT code (6 atoms): 6 s on 16 vCPUs (AMD EPYC).", "r²SCAN with spin–orbit coupling Fermi surface, in the DFT code (6 atoms): 9 s on 16 vCPUs (AMD EPYC).", "LAK Fermi surface, in the DFT code (6 atoms): 18 s on 16 vCPUs (AMD EPYC).", "TASK Fermi surface, in the DFT code (6 atoms): 7 s on 16 vCPUs (AMD EPYC).", "HSE06 Fermi surface, in the DFT code (6 atoms): 15 s on 16 vCPUs (AMD EPYC).", "HSE06 Fermi surface after a search for lower electronic states, in the DFT code (6 atoms): 92 s on 16 vCPUs (Intel Xeon)."]}